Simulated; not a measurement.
{"formula": "LiAuCl4", "space_group": "C2/c", "property": "effective masses", "method": {"name": "r²SCAN without spin–orbit coupling or phonons, as the bare bands' conductivity masses, averaged over each edge's carriers at 300 K", "program": "The DFT code and BoltzTraP2 26.3.1"}, "notes": ["A carrier's mass is the harmonic mean over directions.", "The distance to the next band is the least at one k-point, among the states within 0.1 eV of the edge.", "Coordinates of k are in the reciprocal axes of the conventional cell.", "The remaining notes are on the crystal's structure and ground state.", "In our tests on compounds of Rh, Ir, Pd, Pt or Au with oxygen or a halogen, the gap in r²SCAN was typically 30 to 50% narrower than HSE06's, which may itself be too wide."], "caution": "Some of these results are doubtful; see the notes after them.", "structure": {"cell": {"a": 9.883, "b": 8.013, "c": 7.656, "beta": 94.14}, "sites": [["Li", "4e", 0, 0.5072, 0.25], ["Au", "4c", 0.25, 0.25, 0], ["Cl", "8f", 0.0181, 0.2774, 0.0066], ["Cl", "8f", 0.2489, 0.4614, 0.7958]], "relaxed_in": "r²SCAN", "starting_structure": "a guess, made by putting other elements into another crystal's structure, and relaxing or resizing it with learned potentials"}, "values": {"electron_mass_mₑ": 3.2, "electron_masses_by_direction_mₑ": {"along b": 2.3, "at 2° from the normal to the ab plane": 2.5, "at 2° from a": 9.5}, "electron_density_of_states_mass_mₑ": 9.7, "effective_density_of_conduction_states_at_300_K_per_cm3": 7.5e+20, "conduction_bottom_at": "near k = (0.99, 0.04, −0.4)", "distance_to_the_next_conduction_band_eV": 0.0, "hole_mass_mₑ": 7.0, "hole_masses_by_direction_mₑ": {"normal to the ab plane": 4.6, "along b": 7.2, "along a": 14}, "hole_density_of_states_mass_mₑ": 7.6, "effective_density_of_valence_states_at_300_K_per_cm3": 5.3e+20, "valence_top_at": "zone-boundary point k = (1, 0, 0)", "distance_to_the_next_valence_band_eV": 0.01}, "ground_state": {"method": "r²SCAN", "program": "dft", "energy_above_hull_meV_per_atom": 0, "magnetic_order": "none"}, "notes_on_the_results": {"notes": ["The remaining notes are on the crystal's structure and ground state.", "Only estimates put some other structures of this formula higher, so one may still be lower. They rest partly on a stored DFT result in the DFT code's r²SCAN+rVV10, shifted by a fit to the scale of the DFT code's r²SCAN, and partly on structures that a learned potential relaxed, and DFT didn't."], "on_the_method": {"known_error": "We have no test on bands as narrow as its electrons' and holes', whose masses depend strongly on the functional, and whose real carriers often hop as small polarons."}}, "run_times": {"this_property": ["r²SCAN single point with band energies, 5 runs (12 atoms, 32 k-points): from 9 s (bands at 57 k-points) to 39 s (bands at 320 k-points) on 16 vCPUs, summing to 93 s.", "r²SCAN single point with band energies (12 atoms, 32 k-points, bands at 1 k-point): 12 s on 4 vCPUs (Intel Xeon).", "BoltzTraP2, band interpolation and Boltzmann transport (12 atoms, 8 bands, 578 irreducible k-points): 7 s on 4 vCPUs (AMD EPYC).", "Together these used 26 vCPU-minutes."]}}